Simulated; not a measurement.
{"formula": "LiPaAt6", "space_group": "C2", "property": "Bader charges", "method": {"name": "r²SCAN+rVV10, with Bader's analysis of the density", "program": "our DFT code", "known_error": "In our tests on over 100 crystals, our DFT code's and VASP's mean charges of an element differed by 0.01 e in the median, and by about 0.3 e at most, in perchlorates, where our DFT code's match a calculation with all the electrons."}, "notes": ["Sites are numbered by element in the order of the structure's list, and are given only where an element's atoms differ by 0.05 e or more.", "A Bader charge is not an oxidation state: in a salt it's usually smaller, and in an alloy it also counts how the atoms share the space.", "Our own script averages the atoms' charges, and gives any maximum of the density on a bond between two like atoms of a non-metal or metalloid to those atoms.", "The values leave out spin–orbit coupling.", "The remaining notes are on the crystal's structure and ground state.", "Nearly all the compounds of At from which the hull is built are copies of like elements' compounds, so a missing competing phase is likelier than usual.", "Few compounds of Pa have been made, so a missing competing phase is likelier than usual.", "Spin–orbit coupling, left out unless a result names it, is strong in At. In our r²SCAN tests it raised four astatides' formation energies by 0.2 eV per At atom, lowered KAtF₄'s by as much, and narrowed the astatides' gaps by up to 0.9 eV.", "The ground state's two gaps alone don't show whether spin–orbit coupling has inverted the bands.", "The gap in r²SCAN+rVV10 is typically 20 to 30% too narrow, by our tests.", "With spin–orbit coupling a gap in r²SCAN+rVV10 is usually too narrow, unless the bands are inverted, so it needn't be nearer the real one than the gap without."], "caution": "The crystal's structure or ground state is in some doubt; see the notes after the results.", "values": {"mean_charges_e": {"Li": 0.9, "Pa": 1.98, "At": -0.48}, "charges_of_unlike_sites_e": {"At1": -0.5, "At2": -0.45, "At3": -0.49}, "mean_basin_volumes_Å3": {"Li": 4.3, "Pa": 22.1, "At": 53.0}}, "structure": {"cell": {"a": 7.527, "b": 13.028, "c": 7.411, "beta": 108.16}, "sites": [["Li", "2a", 0, 0, 0], ["Pa", "2b", 0, 0.1379, 0.5], ["At", "4c", 0.2382, 0.9703, 0.7521], ["At", "4c", 0.2392, 0.2998, 0.7512], ["At", "4c", 0.2368, 0.6377, 0.7392]], "relaxed_in": "r²SCAN+rVV10", "starting_structure": "a guess, made by putting other elements into another crystal's structure, with its cell estimated from like compounds, by learned potentials and a fit to DFT's volumes"}, "ground_state": {"method": "r²SCAN+rVV10", "program": "our DFT code", "energy_above_hull_meV_per_atom": 0, "magnetic_order": "none"}, "notes_on_the_results": {"notes": ["The remaining notes are on the crystal's structure and ground state.", "The crystal's relaxation moved far from the starting structure.", "The crystal's strongest bonds, judged by their lengths, formed chains before its relaxation, and now form a three-dimensional network."]}, "run_times": {"this_property": ["Our DFT code, r²SCAN+rVV10 single point with Bader charges (8 atoms, 5×5×5 k-mesh): 2.7 min on 4 vCPUs (Intel Xeon)."]}}